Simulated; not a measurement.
{"property": "nucleation of a metal on a surface: a small cluster, flat against heaped", "metal": "Re", "atoms": 4, "substrate": "β-Si₃N₄(10-10) with 4.5 NH₂ and 4.5 NH per nm²", "series": ["Re clusters on β-Si₃N₄(10-10) with 4.5 NH₂ and 4.5 NH per nm², by the number of atoms", "Clusters of 4 atoms on β-Si₃N₄(10-10) with 4.5 NH₂ and 4.5 NH per nm², by the metal", "Clusters of 4 Re atoms, by the substrate"], "slab": "The slab was cut from the bulk crystal, with six planes of Si. Its lowest layers are held at the bulk's places, and their cut bonds are capped with H. Its top was annealed with the learned potential PET-MAD-S 1.6, and r²SCAN+rVV10 then chose among several forms. Its cell has 120 atoms.", "method": "Plane-wave PAW DFT, with a dipole correction, a 2×2 k-mesh and 0.03 eV of Gaussian smearing, from which the energies are extrapolated to none. r²SCAN+rVV10 (cutoff 510 eV) chose the structures. PBEsol (510 eV) and rev-vdW-DF2 (510 eV) relaxed those again wherever they give a value, with no wider search. All are on r²SCAN+rVV10's lattice. HSE06+D3(BJ) (510 eV) gives single points on r²SCAN+rVV10's structures. In the DFT code each final energy had a search for lower electronic states with collinear spins, which doesn't try every magnetic order. There is no spin–orbit, zero-point or thermal term, and no vibrations were calculated. The free atom is in each method's lowest state, which needn't be the real atom's.", "search": "The learned potentials PET-MAD-S v1.6.0 and PET-OMat-S v1.0.0 (with D3) and a third one relaxed 490 random, grown and altered starts, and any that split or came within 4.3 Å of its periodic image was dropped. r²SCAN+rVV10 at 450 eV on a 1×1 k-mesh shifted off Γ began to relax 20 of their low structures, and went on with 6, of which 3 had the full settings. A potential also chose some of the relaxations' steps, but every structure here ends on DFT's own forces (at most 0.06 eV/Å, or 0.08 in the other relaxed methods).", "definitions": "A cluster is heaped if an atom sits on top of others, or stands over 1.2 Å above one and clearly further from the slab, so an upright one counts. Any other is called flat, and can be tilted, puckered or even three-dimensional. Either may be a saddle. One under which a bond of the slab has parted counts apart, as reacted. Reactions, alloying and defects weren't searched for. But for their difference, the energies are of the lower of flat and heaped, and a positive binding is a gain.", "known_errors": "This method missed our own marks against measurements. In r²SCAN+rVV10, dimers' binding on metals had a median error of 47% (0.09 eV; always guessing the measured median gives 34%), too strong in 6 of 14, with the right sign in 10 of 11 changes over 0.1 eV. Lone atoms' binding, nearly all on metals, had a median error of 26% (0.53 eV; always guessing the measured median gives 15%), too strong in 21 of 26, with the right sign in 48 of 62 changes over 0.1 eV. Whether the flat cluster of six is the lower gave the observed wetting in 50 of 59 pairs, and wrongly said 'wets' in 9 and 'does not wet' in 0, while guessing that metals alone are wetted gets 50. No nitride, silica or passivated face was among these. A search of twice the effort from another seed, on 25 random pairs of this sort, ended over 0.1 eV lower for 8 of 129 structures and as much higher for 1 (by at most 1.2 eV, or 11% of that one's binding against free atoms). It found 6 forms that the first hadn't, and missed 3. With a denser mesh (and a metal one layer thicker) or a wider sheet, the binding per atom of 12 clusters of four against free atoms moved by at most 0.09 eV (2%). Heaped less flat moved by at most 0.11 eV (10% of its mean size), but for one case whose new search missed the lowest heap, by 2.0 eV.", "doubts": ["Some of these results are doubtful; see the notes after them."], "energies_eV": {"heaped less flat, for the whole cluster (positive if flat is lower)": {"r²SCAN+rVV10": -0.68, "PBEsol": -0.85, "rev-vdW-DF2": -0.66, "HSE06+D3(BJ)": -0.78}, "binding per atom, against lone adatoms": {"r²SCAN+rVV10": 3.4, "PBEsol": 4.29, "rev-vdW-DF2": 3.9, "HSE06+D3(BJ)": 2.99}, "binding of the last atom, against a lone adatom": {"r²SCAN+rVV10": 5.44, "PBEsol": 6.31, "rev-vdW-DF2": 5.97}, "energy per atom over the bulk metal": {"r²SCAN+rVV10": 3.8, "PBEsol": 3.82, "rev-vdW-DF2": 3.6}, "binding per atom, against free atoms": {"r²SCAN+rVV10": 4.16, "PBEsol": 4.96, "rev-vdW-DF2": 4.49, "HSE06+D3(BJ)": 3.75}, "binding against two clusters, of 2 and 2 atoms": {"r²SCAN+rVV10": 5.55, "PBEsol": 5.66, "rev-vdW-DF2": 5.65, "HSE06+D3(BJ)": 5.25}}, "agreement_on_the_sign": {"heaped less flat, for the whole cluster (positive if flat is lower)": "all 4 methods agree", "binding per atom, against lone adatoms": "all 4 methods agree"}, "reacted_over_the_lowest_intact_in_r²SCAN+rVV10_eV": -0.87, "structures_in_r²SCAN+rVV10": {"surface_cell_ang": [[11.56, 0.0], [-1.57, 11.45]], "flat": {"shape": "planar", "raised_atoms": 0, "distances_between_neighbours_ang": [2.27, 2.27, 2.29, 2.29, 2.84], "each_atom's_nearest_in_the_slab_ang": ["N 2.18", "H 2.54", "N 2.22", "H 2.53"], "heights_over_the_clean_slab's_highest_atom_but_H_ang": [1.17, 1.25, 0.93, 1.24], "largest_move_of_a_slab_atom_but_H_ang": 0.31, "bader_charge_e": -0.03, "atoms'_Hirshfeld_moments_muB": [0.3, 1.4, -1.0, 1.4], "moment_of_the_cell_muB": 2.0, "highest_filled_and_lowest_empty_level_on_the_mesh_from_the_vacuum_eV": [-3.81, -2.84], "binding_within_the_cluster_lifted_off_and_frozen_eV": 11.77, "binding_of_that_frozen_cluster_to_the_slab_eV": 4.19, "distance_to_its_periodic_image_ang": 9.3, "atoms_from_its_middle_ang": ["Re -1.16 -1.33 0.02", "Re -1.07 0.93 0.10", "Re 1.16 1.33 -0.22", "Re 1.07 -0.93 0.10"], "nearest_slab_atoms_ang": ["N -2.39 -2.75 -1.09", "N 2.50 2.87 -1.11", "H 0.89 -1.02 -2.43", "H -1.11 0.73 -2.43", "H -2.06 -3.68 -0.80", "H -3.36 -2.56 -0.80", "H 2.15 3.75 -0.74", "H 3.43 2.63 -0.75", "H -0.22 3.94 -0.73", "H 3.94 0.33 -0.73", "H -4.09 -0.53 -0.57", "H 0.05 -4.13 -0.57", "N 1.55 1.80 -3.55"]}, "heaped": {"shape": "three-dimensional", "raised_atoms": 1, "distances_between_neighbours_ang": [2.26, 2.27, 2.27, 2.27, 2.82, 2.82], "each_atom's_nearest_in_the_slab_ang": ["H 2.82, H 3.10", "H 2.84, H 3.13", "N 2.21", "N 2.23"], "heights_over_the_clean_slab's_highest_atom_but_H_ang": [1.52, 1.53, 0.59, 0.32], "largest_move_of_a_slab_atom_but_H_ang": 0.45, "bader_charge_e": -0.04, "atoms'_Hirshfeld_moments_muB": [0.9, 0.9, 0.0, 0.0], "moment_of_the_cell_muB": 2.0, "highest_filled_and_lowest_empty_level_on_the_mesh_from_the_vacuum_eV": [-3.32, -2.58], "binding_within_the_cluster_lifted_off_and_frozen_eV": 11.99, "binding_of_that_frozen_cluster_to_the_slab_eV": 4.65, "distance_to_its_periodic_image_ang": 9.5, "atoms_from_its_middle_ang": ["Re 1.10 -0.89 0.53", "Re -1.03 0.97 0.54", "Re -0.96 -1.10 -0.40", "Re 0.89 1.02 -0.67"], "nearest_slab_atoms_ang": ["N -2.37 -2.71 -0.94", "N 2.34 2.69 -0.96", "H -1.22 0.64 -2.28", "H 0.83 -1.16 -2.27", "H 1.92 3.51 -0.53", "H 3.21 2.42 -0.51", "H -2.01 -3.60 -0.58", "H -3.30 -2.49 -0.57", "N 1.43 1.66 -3.30", "H 3.77 0.25 -0.58", "H -0.30 3.80 -0.57", "H -4.13 -0.56 -0.45", "Si 2.52 2.90 -2.72", "H 0.01 -4.19 -0.44", "Si -2.46 -2.81 -2.72", "N 0.97 -1.12 -3.29", "N -1.26 0.83 -3.29"]}, "reacted": {"shape": "three-dimensional", "distances_between_neighbours_ang": [2.2, 2.34, 2.34, 2.45, 2.63, 2.9], "each_atom's_nearest_in_the_slab_ang": ["N 2.13", "N 2.32, N 2.38, N 2.55, H 2.63, H 2.64", "N 1.99, N 2.21", "H 3.74"], "heights_over_the_clean_slab's_highest_atom_but_H_ang": [0.47, -0.55, 0.87, 1.6], "slab_bonds_parted": {"N–Si": 1}, "largest_move_of_a_slab_atom_but_H_ang": 2.81, "bader_charge_e": 0.57, "atoms'_Hirshfeld_moments_muB": [0.0, -0.2, 0.0, 0.2], "moment_of_the_cell_muB": 0.0, "highest_filled_and_lowest_empty_level_on_the_mesh_from_the_vacuum_eV": [-3.0, -2.3], "distance_to_its_periodic_image_ang": 9.3, "atoms_from_its_middle_ang": ["Re 1.47 -0.31 -0.13", "Re -0.69 -0.83 -1.15", "Re 0.12 1.56 0.27", "Re -0.90 -0.42 1.00"], "nearest_slab_atoms_ang": ["N 0.77 3.06 1.41", "N 3.55 -0.49 -0.56", "N -1.07 3.21 -0.60", "N -2.28 -0.52 -2.82", "N -0.12 -2.44 -2.81", "Si 1.34 1.35 -1.97", "N 0.39 0.32 -3.15", "H -2.00 2.86 -0.41", "H 4.02 0.31 -0.15", "H 0.42 -3.00 -2.15", "H -2.96 -0.03 -2.24", "H 1.45 2.91 2.15", "H 0.24 3.89 1.62", "H -0.96 4.08 -0.07", "H 4.06 -1.34 -0.26", "Si -1.23 0.70 -3.54", "Si 0.98 -1.24 -3.52", "Si 3.59 -0.36 -2.34", "Si -0.75 3.39 -2.33", "N 0.88 3.04 -2.67", "N 3.03 1.20 -2.72", "N 2.61 -1.60 -3.04"]}}, "states_in_HSE06+D3(BJ)": {"flat": {"moment_of_the_cell_muB": 2.0, "highest_filled_and_lowest_empty_level_on_the_mesh_from_the_vacuum_eV": [-4.02, -2.54]}, "heaped": {"moment_of_the_cell_muB": 2.0, "highest_filled_and_lowest_empty_level_on_the_mesh_from_the_vacuum_eV": [-3.58, -2.24]}, "clean slab": {"band_edges_from_the_vacuum_on_a_2x2_mesh_through_Gamma_eV": [-5.44, -0.76]}, "D3's_part_of_heaped_less_flat_which_can_jump_with_coordination_eV": -0.12}, "lone_adatom": {"binding_against_the_free_atom_eV": {"r²SCAN+rVV10": 0.76, "PBEsol": 0.67, "rev-vdW-DF2": 0.58, "HSE06+D3(BJ)": 0.75}, "in_r²SCAN+rVV10": {"each_atom's_nearest_in_the_slab_ang": ["N 2.35, H 2.63, H 2.69"], "heights_over_the_clean_slab's_highest_atom_but_H_ang": [0.58], "largest_move_of_a_slab_atom_but_H_ang": 0.14, "bader_charge_e": -0.01, "atoms'_Hirshfeld_moments_muB": [4.7], "moment_of_the_cell_muB": 5.0, "highest_filled_and_lowest_empty_level_on_the_mesh_from_the_vacuum_eV": [-3.63, -1.92]}}, "free_atom's_unpaired_electrons": {"r²SCAN+rVV10": 5.0, "PBEsol": 5.0, "rev-vdW-DF2": 5.0, "HSE06+D3(BJ)": 5.0}, "bulk_metal_cohesive_energy_eV": {"r²SCAN+rVV10": 7.96, "PBEsol": 8.79, "rev-vdW-DF2": 8.08}, "clean_slab_in_r²SCAN+rVV10": {"band_edges_from_the_vacuum_on_a_2x2_mesh_through_Gamma_eV": [-4.8, -0.71]}, "other_runs": "Those of the lone adatom, the clean slab and the other references are in this pair's record of two atoms, and each smaller cluster's in its own.", "notes_on_the_results": {"doubts": ["Under the flat cluster of 3, a slab atom over 4.5 Å away moved by 1.2 Å, so its energy may include a change of the surface itself.", "Under the heaped cluster of 3, a slab atom over 4.5 Å away moved by 1.2 Å, so its energy may include a change of the surface itself.", "Under the flat cluster, a slab atom over 4.5 Å away moved by 1.2 Å, so its energy may include a change of the surface itself.", "Under the heaped cluster, a slab atom over 4.5 Å away moved by 1.2 Å, so its energy may include a change of the surface itself.", "With 3 and 4 Re a reacted structure lies lower in r²SCAN+rVV10, so the intact ones that the energies use are only metastable.", "The program questioned the state or energy of the lone adatom in HSE06+D3(BJ) (dispersion_reference_change), the flat cluster of 3 in PBEsol (reoriented_spins) and the flat cluster of 3 in rev-vdW-DF2 (reoriented_spins)."]}, "run_times": ["relaxations with a learned potential, and not DFT, 5 runs (124 atoms): 1 to 24 s each on one shared H100.", "search for a cluster's structures on the learned potential PET-MAD-S v1.6.0 (124 atoms): 1,370 s on 8 vCPUs (Intel Xeon).", "search for a cluster's structures on the learned potential PET-OMat-S v1.0.0 (124 atoms): 1,079 s on 8 vCPUs (AMD EPYC).", "r²SCAN+rVV10 points of a first look at a cluster, in the DFT code, 6 runs (124 atoms): 16 to 24 s each on one H100.", "r²SCAN+rVV10 points of a first look at a cluster (first steps chosen on PET-OMat-S v1.0.0, corrected to them), in the DFT code, 6 runs (124 atoms): 25 to 36 s each on one H100.", "r²SCAN+rVV10 points of a first look at a cluster (first steps chosen on PET-MAD-S v1.6.0, corrected to them), in the DFT code, 8 runs (124 atoms): 28 to 35 s each on one H100.", "r²SCAN+rVV10 points that relax a cluster (first steps chosen on PET-OMat-S v1.0.0, corrected to them), in the DFT code, 3 runs (124 atoms): 27 to 32 s each on one H100.", "r²SCAN+rVV10 points that relax a cluster, in the DFT code, 2 runs (124 atoms): 19 to 21 s each on one H100.", "r²SCAN+rVV10 points that relax a cluster (first steps chosen on PET-MAD-S v1.6.0, corrected to them), in the DFT code (124 atoms): 43 s on one H100.", "r²SCAN+rVV10 points that relax a cluster, with the search for lower states (first steps chosen on PET-OMat-S v1.0.0, corrected to them), in the DFT code (124 atoms): 62 s on one H100.", "r²SCAN+rVV10 points that relax a cluster, with the search for lower states, in the DFT code, 2 runs (124 atoms): 34 to 38 s each on one H100.", "PBEsol points that relax a cluster, with the search for lower states (first steps chosen on PET-OMat-S v1.0.0, corrected to them), in the DFT code (124 atoms): 99 s on one H100.", "rev-vdW-DF2 points that relax a cluster, with the search for lower states (first steps chosen on PET-OMat-S v1.0.0, corrected to them), in the DFT code (124 atoms): 42 s on one H100.", "HSE06+D3(BJ) single point of a cluster on its slab, with the search for lower states, in the DFT code, 2 runs (124 atoms): 93 to 162 s each on one H100.", "r²SCAN+rVV10 single points of a cluster lifted off its slab, with the search for lower states, in the DFT code, 2 runs (4 atoms): 16 to 22 s each on one H100.", "PBEsol points that relax a cluster, with the search for lower states, in the DFT code (124 atoms): 31 s on one H100.", "rev-vdW-DF2 points that relax a cluster, with the search for lower states, in the DFT code (124 atoms): 38 s on one H100."]}